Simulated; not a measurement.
{"subject": "a clean grain boundary", "material": "WC (WC type)", "boundary": "(10-11) twin boundary", "method": "Plane-wave PAW DFT in our DFT code, at 0 K, without vibrations or spin–orbit coupling. The cell is a periodic bicrystal of 28 atoms, with two equivalent boundaries about 13 Å apart. r²SCAN relaxed its atoms (to 0.01 eV/Å, from a shaken start in place of the program's test for saddles) and its third vector, with the other two held at r²SCAN's bulk lattice. The boundary's energy is the bicrystal's excess over the perfect crystal, on the same k-points in the plane. The work of separation is the energy to part one boundary into two faces in the same repeat, so it has no plastic work and no larger reconstruction. The faces are as the cut leaves them, and may keep part of the boundary. r²SCAN relaxed the faces on a coarser mesh, and their energy is on the bicrystal's. The values in PBEsol and RPBE are single points on r²SCAN's structures, scaled evenly to each method's own bulk volume. The bicrystal's mesh has 306 k-points, a Gaussian smearing of 0.15 eV is extrapolated to none, and the smooth cutoff's middle is 450 eV in r²SCAN, 450 eV in PBEsol and 450 eV in RPBE. The search for lower electronic states was on for these energies.", "search": "Potentials only proposed the structures. 825 trials, many with annealing, varied the grains' slide and the boundary's number of atoms, in repeats of up to 4 coincidence cells, at the crystal's own composition. Most ran on the learned potential NEP89, and the learned potential PET-MAD ranked the best. The first two searches, which were independent, ended on the same energy. r²SCAN relaxed 2 candidates, and this is the lowest that ended soundly, or the simplest within 0.003 J/m² plus 0.7% of it. The cut is the weakest that the potential found among 10 flat and wavy ones.", "lab_check": "Our energies of conducting compounds' boundaries have no lab check, as we found no usable measurement.", "our_tests": "These are of samples from all our crystals. Of 62 boundaries searched again, about three times as long and from other seeds, 4 fell by 3 to 5% in energy and no other by over 1%. In 30, grains 1.7 times as thick changed the energy by 1.3% on average (at most 6.5%), and the excess volume by 0.03 Å (10% of its mean). Relaxing 13 again, with no symmetry and the program's own tolerances and test for saddles, left 12 within 0.5%, while one grain of the other transformed. On six, VASP's r²SCAN was within 3% of our DFT code's in the work of separation, and in the energy within 4%, or 0.003 J/m² for a twin of 0.02.", "doubts": ["Its work of separation is an upper bound, as a larger repeat or a further search may find a weaker cut."], "geometry": {"relation": "The upper grain is the lower one turned by 180° about the boundary's normal.", "disorientation_deg": 83, "lower_grain's_directions": {"x": "[1-210]", "y": "[10-1-2]"}, "r²SCAN_lattice_constants_A": [2.913, 2.913, 2.836], "in_series": ["twins by 180° on planes through [1-210], at 97° (twice the plane's angle to (0001))", "twins by 180° about the boundary's normal"]}, "boundary_energy_J_m2": {"r²SCAN": 2.141, "PBEsol": 2.173, "RPBE": 1.932}, "work_of_separation_J_m2": {"r²SCAN": 5.95, "PBEsol": 6.25, "RPBE": 5.17}, "agreement": "The methods agree on the sign of the boundary's energy, and span 11% of r²SCAN's value. The methods agree on the sign of the work of separation, and span 18% of r²SCAN's value.", "r²SCAN_form": {"about": "A bond joins unlike atoms within 2.75 Å, so any between like atoms go uncounted. An atom is disturbed if its nearest shells, of twelve or more atoms, lie, as a root mean square, over a tenth of the shortest bond from their places in either grain. A hole's radius is the distance from its middle to the nearest nucleus. Counts are for one boundary.", "excess_volume_A3_per_A2": 0.24, "repeat_in_coincidence_cells": 1, "repeat's_area_A2": 11.1, "the_boundary's_plane_is": "no mirror or glide plane", "disturbed_atoms_per_nm2": 36.2, "net_bonds_missing_per_nm2": 9.0, "bonds_cut_in_separation_per_nm2": 18.1, "shortest_distances_A": {"bicrystal": {"C–C": 2.68, "C–W": 1.99, "W–W": 2.82}, "bulk": {"C–C": 2.84, "C–W": 2.2, "W–W": 2.84}}, "roomiest_hole's_radius_A": {"bicrystal": 2.1, "bulk": 1.82}}, "r²SCAN_sites": {"about": "The 4 most disturbed of the boundary's unlike sites, and then the bulk's.", "columns": ["element", "height_over_the_boundary_A", "in_each_repeat", "bonds", "shortest_bond_A", "mean_bond_A", "voronoi_volume_A3", "bader_charge_e"], "rows": [["W", 1.09, 1, 6, 2.16, 2.21, 11.1, 1.52], ["C", -1.22, 1, 6, 2.18, 2.23, 11.2, -1.52], ["C", 1.0, 1, 5, 1.99, 2.11, 10.7, -1.5], ["W", -0.99, 1, 5, 1.99, 2.15, 11.3, 1.46], ["W", "bulk", null, 6, 2.2, 2.2, 10.4, 1.49], ["C", "bulk", null, 6, 2.2, 2.2, 10.4, -1.49]]}, "r²SCAN_other_forms": [{"repeat_in_coincidence_cells": 1, "boundary_energy_J_m2": 2.377, "excess_volume_A3_per_A2": 0.09}], "r²SCAN_structure": {"about": "The relaxed bicrystal, in Cartesian Å. One boundary lies at z = 13.43, and the other at about 0.", "cell": [[2.913, 0.0, 0.0], [-1.456, 3.795, 0.0], [0.0, 0.0, 26.868]], "atoms": ["C 1.46 1.44 1.00", "W 1.46 3.65 1.09", "C 0.00 3.17 2.70", "W 1.46 1.54 3.04", "C 0.00 1.03 4.60", "W 0.00 3.21 4.91", "C 1.46 2.71 6.49", "W 0.00 1.10 6.80", "C 1.46 0.60 8.38", "W 1.46 2.77 8.68", "C 0.00 2.27 10.22", "W 1.46 0.66 10.58", "C 0.00 0.14 12.22", "W 0.00 2.33 12.44", "C 0.00 2.35 14.43", "W 0.00 0.15 14.52", "C 1.46 0.63 16.13", "W 0.00 2.26 16.47", "C 1.46 2.76 18.04", "W 1.46 0.58 18.35", "C 0.00 1.08 19.92", "W 1.46 2.70 20.23", "C 0.00 3.20 21.81", "W 0.00 1.02 22.11", "C 1.46 1.52 23.66", "W 0.00 3.14 24.02", "C 1.46 3.65 25.65", "W 1.46 1.46 25.88"]}, "notes_on_the_results": {"doubts": ["In r²SCAN the cleaved cell is spin-polarised."]}, "run_times": ["search for the boundary's low forms, on the learned potential NEP89 (in LAMMPS) and the learned potential PET-MAD, 2 runs: 303 to 402 s each on 16 vCPUs (AMD EPYC, Intel Xeon).", "r²SCAN relaxation of the bulk, in our DFT code (2 atoms): 23 s on 16 vCPUs (AMD EPYC).", "r²SCAN relaxation of one form of the boundary, with single points of it and of the perfect crystal, in our DFT code, 2 runs (28 atoms): 90 to 97 s each on 8 vCPUs (AMD EPYC).", "r²SCAN single points of the bicrystal and the perfect crystal, in our DFT code, 2 runs (28 atoms): 99 to 118 s each on 16 vCPUs (AMD EPYC).", "search for the weakest cut, on the learned potential PET-MAD (28 atoms): 72 s on 16 vCPUs (AMD EPYC).", "r²SCAN relaxation and single point of the cleaved cell, in our DFT code (28 atoms): 244 s on 16 vCPUs (AMD EPYC).", "PBEsol relaxation of the bulk, in our DFT code (2 atoms): 26 s on 16 vCPUs (AMD EPYC).", "PBEsol single points of the bicrystal and the perfect crystal, in our DFT code (28 atoms): 124 s on 8 vCPUs (AMD EPYC).", "PBEsol single point of the cleaved cell, in our DFT code (28 atoms): 45 s on 16 vCPUs (AMD EPYC).", "RPBE relaxation of the bulk, in our DFT code (2 atoms): 22 s on 16 vCPUs (AMD EPYC).", "RPBE single points of the bicrystal and the perfect crystal, in our DFT code (28 atoms): 105 s on 8 vCPUs (AMD EPYC).", "RPBE single point of the cleaved cell, in our DFT code (28 atoms): 68 s on 16 vCPUs (AMD EPYC)."]}